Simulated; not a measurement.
{"formula": "Cs2KScAt6", "space_group": "Fm-3m", "property": "orbital make-up of the electronic states", "method": {"name": "r²SCAN+rVV10, with Löwdin's projections of the states", "program": "our DFT code", "known_error": "In our tests on 61 crystals, our DFT code and VASP agreed within 0.05 eV on a centre and 1 point on a share nine times in ten, but another choice of orbitals often changes a share by 10 to 60% of itself, and typically moves a centre by 0.1 eV, or by 0.3 for an early metal's d and 0.7 for a metal's p."}, "notes": ["Our DFT code projects the states on free atoms' orbitals, made orthogonal by Löwdin's method, and our own script averages over energy, so counts and shares are approximate.", "A shell's centre is the mean energy of the middle 80% of its filled states, over all its element's atoms, and its marks are the means around their 10% and 90% points. Its count includes its share of the bonds, so a formally empty shell has one too.", "Energies are from the valence-band top, and states are counted down to −17 eV. A shell may have gaps between its marks, so its centre is a mean and needn't be a level. Weight in a distant band can pull a mark far out, and the centre too.", "The shares of the highest filled and the lowest empty state are means over any states that are degenerate with them. Those within 0.3 eV can differ, since a flatter band nearby can outweigh that state.", "The rest of the states lies in shells that aren't named, such as most elements' outer s, or in no orbital, as between the atoms. Most metals' empty p shells aren't projected on, so their neighbours' counts and shares take in part of that weight.", "The empty d shell of Cs isn't projected on, so the other atoms' shares take in part of that weight.", "The d shell of Sc is wide enough to take in part of the neighbours' states, so its weight in the filled states can be too high.", "These states are calculated without spin–orbit coupling, which would split At 6p and Cs 5p.", "The remaining notes are on the crystal's structure and ground state.", "Nearly all the compounds of At from which the hull is built are copies of like elements' compounds, so a missing competing phase is likelier than usual.", "Spin–orbit coupling, left out unless a result names it, is strong in At. In our r²SCAN tests it raised four astatides' formation energies by 0.2 eV per At atom, lowered KAtF₄'s by as much, and narrowed the astatides' gaps by up to 0.9 eV.", "The gap in r²SCAN+rVV10 is typically 20 to 30% too narrow, by our tests.", "With spin–orbit coupling a gap in r²SCAN+rVV10 is usually too narrow, so it needn't be nearer the real one than the gap without."], "structure": {"cell": {"a": 12.578}, "sites": [["Cs", "8c", 0.25, 0.25, 0.25], ["K", "4a", 0, 0, 0], ["Sc", "4b", 0.5, 0.5, 0.5], ["At", "24e", 0.265, 0, 0]], "relaxed_in": "r²SCAN+rVV10", "starting_structure": "a guess, made by putting other elements into another crystal's structure, with its cell estimated from like compounds, by learned potentials and a fit to DFT's volumes"}, "values": {"filled_shells": {"Cs 5p": {"electrons_per_atom": 6.0, "centre_eV": -8.08, "lower_mark_eV": -8.1, "upper_mark_eV": -8.1}, "K 3p": {"electrons_per_atom": 6.0, "centre_eV": -13.23, "lower_mark_eV": -13.9, "upper_mark_eV": -13.1}, "Sc 3d": {"electrons_per_atom": 1.6, "centre_eV": -1.81, "lower_mark_eV": -5.7, "upper_mark_eV": -1.4}, "At 6p": {"electrons_per_atom": 5.5, "centre_eV": -1.3, "lower_mark_eV": -2.4, "upper_mark_eV": -0.3}}, "shares_within_0.3_eV_of_the_valence_band_top_percent": {"At 6p": 99, "the rest": 1}, "shares_within_0.3_eV_of_the_conduction_band_bottom_percent": {"Sc 3d": 87, "At 6p": 9, "the rest": 4}, "shares_of_the_highest_filled_state_percent": {"At 6p": 100}, "shares_of_the_lowest_empty_state_percent": {"Sc 3d": 89, "At 6p": 4, "the rest": 7}}, "ground_state": {"method": "r²SCAN+rVV10", "program": "our DFT code", "energy_above_hull_meV_per_atom": 55, "magnetic_order": "none"}, "notes_on_the_results": {"notes": ["The highest energy at which Cs 5p holds most of the states is −8.05 eV, and the next band begins 4.55 eV above that. The highest energy at which K 3p holds most of the states is −13.10 eV, and the next band begins 4.95 eV above that."]}, "run_times": {"this_property": ["Our DFT code, r²SCAN+rVV10 single point with density of states (10 atoms, 4×4×4 k-mesh, 8×8×8 k-mesh for the density of states): 31 s on 16 vCPUs (Intel Xeon)."]}}